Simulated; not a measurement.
{"formula": "Sr(NH3)2I2", "space_group": "C2/m", "property": "effective masses", "method": {"name": "r²SCAN+rVV10 without spin–orbit coupling or phonons, as the bare bands' conductivity masses, averaged over each edge's carriers at 300 K", "program": "The DFT code and BoltzTraP2 26.3.1", "known_error": "In our tests against HSE06 with spin–orbit coupling, r²SCAN's mean masses were 8% off for the electrons of 12 semiconductors and 13% off for the holes of nine, which were mostly too light."}, "notes": ["A carrier's mass is the harmonic mean over directions.", "The distance to the next band is the least at one k-point, among the states within 0.1 eV of the edge.", "Spin–orbit coupling on its heavy atoms can change the masses markedly.", "The remaining notes are on the crystal's structure and ground state.", "The gap in r²SCAN+rVV10 is typically 20 to 30% too narrow, by our tests.", "With spin–orbit coupling a gap in r²SCAN+rVV10 is usually too narrow, so it needn't be nearer the real one than the gap without."], "structure": {"cell": {"a": 14.321, "b": 4.794, "c": 6.371, "beta": 99.62}, "sites": [["Sr", "2a", 0, 0, 0], ["N", "4i", 0.1324, 0, 0.3408], ["H", "4i", 0.1973, 0, 0.295], ["H", "8j", 0.1312, 0.1685, 0.4378], ["I", "4i", 0.3813, 0, 0.188]], "relaxed_in": "r²SCAN+rVV10", "starting_structure": "a guess, made by putting other elements into another crystal's structure, and relaxing or resizing it with learned potentials"}, "values": {"electron_mass_mₑ": 0.39, "electron_masses_by_direction_mₑ": {"at 25° from [10−1]": 0.33, "at 17° from [101]": 0.41, "along b": 0.45}, "electron_density_of_states_mass_mₑ": 0.38, "effective_density_of_conduction_states_at_300_K_per_cm3": 6e+18, "conduction_bottom_at": "Γ", "distance_to_the_next_conduction_band_eV": 0.55, "hole_mass_mₑ": 2.2, "hole_masses_by_direction_mₑ": {"at 19° from [101]": 0.93, "along b": 4.6, "at 24° from [10−1]": 14}, "hole_density_of_states_mass_mₑ": 3.7, "effective_density_of_valence_states_at_300_K_per_cm3": 1.8e+20, "valence_top_at": "Γ", "distance_to_the_next_valence_band_eV": 0.2}, "ground_state": {"method": "r²SCAN+rVV10", "program": "dft", "energy_above_hull_meV_per_atom": 0, "magnetic_order": "none"}, "run_times": {"this_property": ["r²SCAN+rVV10 single point with band energies, 5 runs (11 atoms, 50 k-points): from 6 s (bands at 286 k-points) to 24 s (bands at 320 k-points) on 16 vCPUs, summing to 61 s.", "r²SCAN+rVV10 single point with band energies (11 atoms, 50 k-points, bands at 36 k-points): 22 s on 4 vCPUs (Intel Xeon).", "BoltzTraP2, band interpolation and Boltzmann transport (11 atoms, 4 bands, 620 irreducible k-points): 30 s on 4 vCPUs (AMD EPYC).", "Together these used 20 vCPU-minutes."]}}